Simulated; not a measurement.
{"series": "Pairs of C on a site of Ge with a defect on a site of Ge in germanium, at the charge 0", "what_changes": "the partner", "about": "These values are gathered from the members' own records, and the series may have further members that aren't given here. A pair of members is compared in the methods that have both. The methods disagree on it if two put it in opposite orders, each by more than any stated margin, and it's otherwise too close to tell if one is within that margin. Signs are counted likewise. A percentage is null where the mean size is within the margin. Agreement between methods doesn't show that they're right.", "quantities": [{"quantity": "the relaxation volume, in Å³", "methods_and_checks": ["Plane-wave PAW DFT, from supercells' stresses, with each method on its own lattice. Against measurements, and as a share of their mean size, HSE06 missed the volumes of 12 dopants in Si, Ge, GaAs and diamond by 20% on average, the pressure shifts of 16 levels in Si, Ge, GaAs and InP by 19%, and the traceless dipoles of 6 defects in Si and diamond by 26%, with every clear sign right. Most of those levels' shifts are largely the band's own. No other host was checked, and so no oxide or nitride."], "members": [{"member": "Bi on a site of Ge", "note": "This volume may depend on the supercell."}, {"member": "N on a site of Ge", "note": "This volume may depend on the supercell."}, {"member": "S on a site of Ge", "note": "This volume may depend on the supercell."}, {"member": "Sn on a site of Ge", "HSE06": -17.5, "DD-r²SCAN": -16.1, "r²SCAN": -16.1}, {"member": "a vacancy of Ge", "note": "This volume may depend on the supercell."}]}]}